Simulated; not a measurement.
{"material": "R-3m Sr₂NI(10-14) on P2₁/m In₆S₇(001)", "family": "junctions of semiconductors and insulators", "design": {"substrate": "In6S7", "film": "Sr2NI", "fit": 1}, "method": "One abrupt interface between two stoichiometric slabs in vacuum, at 0 K, with the film strained to the substrate. Indices are on the axes of each space group's standard setting. Each crystal was relaxed beforehand in r²SCAN+rVV10 in VASP. The learned potential PET-MAD ranked its faces and endings, and with D3 chose the arrangement, and but for magnetic metals and some other magnets set the film's thinning and inner displacements and each slab's far face, which DFT holds as they are. r²SCAN+rVV10 in our DFT code (PAW, 480 eV, dipole correction) relaxed up to 6 Å on each side of the interface, and the same atoms of each slab alone, for up to three pairs of endings. The values are those of the pair with the highest work of separation less the cost of its two cuts, which is the potential's less what the bare slabs gain in DFT. Band edges are those of the unstrained bulk crystals in HSE06, plus any spin–orbit shift from r²SCAN in VASP, lined up by the atoms' potentials in each slab's middle, and followed to the interface along any field there.", "check_against_measurements": {"summary": "The valence offsets were compared with published measurements on 103 pairs, whatever face was measured, and the conduction offsets on 40, many of them derived from measured gaps. They were 0.91 and 0.93 eV off (root mean square). Half of the valence offsets were within 0.38 eV, but 19 missed by over 1 eV, and the worst by 3.9 eV. Sorted afterwards, those with a face that is said to be made neutral by a partly filled plane, or with a warning of a field, did no better than predicting no change, and those with a gap of over 6 eV were about 1.2 eV off. The work and the dipole are unchecked. About a fifth of the library was added after this comparison: most of its magnets, ordered alloys and semimetals, every crystal of over 24 atoms, and those with Pr, Nd or a noble gas.", "properties": {"valence offset": {"bar": "missed, with a mean error in a change of 0.92 eV, against a bar of 0.35 and 1.76 for predicting no change", "least_change_taken_as_resolved": "0.95 eV"}, "conduction offset": {"bar": "missed, with a mean error in a change of 0.70 eV, against a bar of 0.35 and 1.42 for predicting no change", "least_change_taken_as_resolved": "0.95 eV"}}}, "known_limit": "Our DFT code often warns that a k-mesh, which is shifted off Γ, lacks the crystal's symmetry. For 107 bulk crystals with that warning, the HSE06 gaps were within 0.1 eV of VASP's. Its effect on the slabs is untested.", "warnings": ["Only those faces of In₆S₇ that have small cells were tried, so it may have one of lower energy.", "Nothing tests how far the two crystals would react in time, or whether this interface could be grown. Other faces, endings or oxygen contents can give very different values."], "caution": "Some of these results are doubtful; see the notes after them.", "substrate": {"formula": "In6S7", "space_group": "P2_1/m", "lattice_lengths_A": [9.13, 3.886, 17.212], "face": "(001)", "cells_in_the_ending": 1, "outer_planes_before_relaxing": "S, In at 0.9 Å, S at 1.6 Å, In at 2.1 Å (the cut goes through a plane of S₂, and leaves it partly filled, with S)", "on_the_relaxed_bare_face": "each element's outermost atom lies at a depth of 0.0 Å for S and 1.0 Å for In", "hse06_gap_eV": 0.71, "r2scan_rvv10_gap_without_spin_orbit_coupling_eV": 0.34, "spin_orbit_coupling_included": true, "bare_ionisation_energy_eV": 5.51, "bare_electron_affinity_eV": 4.81}, "film": {"formula": "Sr2NI", "space_group": "R-3m", "lattice_lengths_A": [4.003, 4.003, 23.135], "face": "(10-14)", "cells_in_the_ending": 1, "outer_planes_before_relaxing": "Sr, NI at 0.3 Å, Sr at 0.6 Å, Sr at 3.0 Å", "on_the_relaxed_bare_face": "each element's outermost atom lies at a depth of 0.0 Å for I, 0.2 Å for Sr and 0.6 Å for N", "note": "The lattice lengths are the unstrained crystal's, and the bare levels the strained film's.", "hse06_gap_eV": 2.8, "r2scan_rvv10_gap_without_spin_orbit_coupling_eV": 2.2, "spin_orbit_coupling_included": true, "bare_ionisation_energy_eV": 3.94, "bare_electron_affinity_eV": 1.14}, "fit": "1 cell of Sr₂NI(10-14) on 1 of In₆S₇(001), with [1-210] along [010], in 35.5 Å² and 80 atoms; the film is strained by +1.5% and −2.9% in the plane and +0.5% along its normal", "values": {"valence_offset_eV": -1.3, "conduction_offset_eV": 0.79, "work_of_separation_J_per_m2": 0.89, "shortest_distance_across_A": 2.3, "interface_dipole_eV": -2.88, "alignment": "straddling (type I), with the lower conduction edge in In₆S₇ and the higher valence edge in In₆S₇"}, "standard_errors": {}, "definitions": {"valence_offset_eV": "The film's valence edge less the substrate's.", "conduction_offset_eV": "The film's conduction edge less the substrate's.", "work_of_separation_J_per_m2": "The energy to part the interface into two relaxed slabs, with the film still strained.", "shortest_distance_across_A": "The shortest distance between an atom of the substrate and one of the film.", "interface_dipole_eV": "How far joining raises the film's levels against the substrate's, from where a common vacuum level puts them."}, "search": ["the learned potential PET-MAD, with D3's dispersion, relaxed 32 placings, and has a work of separation of 0.89 J/m² for this one", "In₆S₇ ends, before relaxing and in one cell of its face, in S, In at 0.9 Å, S at 1.6 Å, In at 2.1 Å (the cut goes through a plane of S₂, and leaves it partly filled, with S)", "Sr₂NI ends, before relaxing and in one cell of its face, in Sr, NI at 0.3 Å, Sr at 0.6 Å, Sr at 3.0 Å"], "other_endings": [], "bonding": "shortest distance across 2.30 Å (N–In, the film's atom first); contacts within 1.17 times their covalent radii and 0.7 Å of both atoms' shortest: N–In 2.8 per nm² at 2.30 Å, Sr–S 5.6 per nm² at 2.77–2.87 Å", "structure": {"cell_A": [[3.886, 0.0, 0.0], [0.0, 9.13, 0.0], [0.0, 0.0, 67.2]], "symbols": "S In S In S In S In S In S S In In S S In S In S In S In S In S S In S In S In S In S In S S In In S S In S In S In S In S In S Sr N I Sr Sr N I Sr Sr N I Sr Sr N I Sr Sr N I Sr Sr N I Sr Sr N I Sr", "substrate_atoms": 52, "positions_from_the_learned_potential_A": [[2.91, 2.04, 6.74], [0.97, 0.6, 7.77], [2.91, 8.0, 7.97], [2.91, 3.39, 8.87], [0.97, 2.06, 9.89], [2.91, 6.07, 9.58], [0.97, 6.82, 11.06], [2.93, 0.19, 11.43], [2.91, 3.96, 12.44], [0.97, 5.42, 13.28], [0.97, 1.02, 13.51], [2.91, 7.01, 14.49], [2.91, 2.48, 14.5], [0.97, 8.68, 15.57], [0.97, 4.15, 15.58], [2.91, 1.0, 16.56], [2.91, 5.74, 16.79], [0.97, 7.19, 17.63], [0.97, 1.53, 18.83], [2.91, 4.17, 18.86], [0.97, 5.01, 20.27], [2.91, 8.97, 20.5], [0.97, 7.53, 21.4], [0.97, 2.98, 21.93], [2.91, 1.3, 22.67], [2.91, 5.83, 23.36], [0.97, 8.88, 23.55], [0.97, 4.28, 24.24], [2.91, 2.59, 24.98], [2.91, 7.18, 25.51], [0.97, 5.73, 26.41], [2.91, 0.56, 26.64], [0.97, 1.4, 28.05], [2.91, 4.05, 28.08], [2.91, 7.52, 29.28], [0.97, 8.97, 30.12], [0.97, 4.58, 30.35], [2.91, 1.43, 31.33], [2.91, 6.03, 31.35], [0.97, 3.1, 32.41], [0.97, 7.7, 32.42], [2.91, 4.55, 33.4], [2.91, 0.16, 33.63], [0.97, 1.61, 34.47], [1.01, 5.54, 35.41], [2.91, 7.93, 35.92], [0.97, 8.78, 37.36], [2.9, 3.88, 36.9], [0.96, 2.43, 37.49], [0.96, 6.89, 39.09], [2.89, 5.2, 39.96], [0.95, 3.49, 39.83], [0.94, 2.01, 60.27], [2.88, 3.56, 59.82], [2.88, 8.13, 60.46], [0.94, 5.34, 59.78], [2.88, 3.75, 57.33], [0.94, 5.52, 57.12], [0.94, 0.87, 57.16], [2.89, 7.23, 56.89], [0.94, 5.6, 54.45], [2.89, 7.33, 54.16], [2.89, 2.77, 54.16], [0.95, 9.07, 53.86], [2.89, 7.41, 51.47], [0.95, 0.01, 51.17], [0.95, 4.58, 51.18], [2.89, 1.75, 50.87], [0.94, 0.09, 48.48], [2.89, 1.82, 48.18], [2.89, 6.39, 48.19], [0.95, 3.56, 47.88], [2.89, 1.94, 45.49], [0.94, 3.71, 45.24], [0.95, 8.23, 45.21], [2.89, 5.44, 44.94], [0.94, 3.75, 42.59], [2.89, 5.59, 42.21], [2.89, 1.0, 42.17], [0.95, 7.35, 41.93]], "relaxed_positions_A": [[2.91, 2.04, 6.74], [0.97, 0.6, 7.77], [2.91, 8.0, 7.97], [2.91, 3.39, 8.87], [0.97, 2.06, 9.89], [2.91, 6.07, 9.58], [0.97, 6.82, 11.06], [2.93, 0.19, 11.43], [2.91, 3.96, 12.44], [0.97, 5.42, 13.28], [0.97, 1.02, 13.51], [2.91, 7.01, 14.49], [2.91, 2.48, 14.5], [0.97, 8.68, 15.57], [0.97, 4.15, 15.58], [2.91, 1.0, 16.56], [2.91, 5.74, 16.79], [0.97, 7.19, 17.63], [0.97, 1.53, 18.83], [2.91, 4.17, 18.86], [0.97, 5.01, 20.27], [2.91, 8.97, 20.5], [0.97, 7.53, 21.4], [0.97, 2.98, 21.93], [2.91, 1.3, 22.67], [2.91, 5.83, 23.36], [0.97, 8.88, 23.55], [0.97, 4.28, 24.24], [2.91, 2.59, 24.98], [2.91, 7.18, 25.51], [0.97, 5.73, 26.41], [2.91, 0.56, 26.64], [0.97, 1.4, 28.05], [2.91, 4.05, 28.08], [2.91, 7.52, 29.28], [0.97, 8.97, 30.12], [0.97, 4.58, 30.35], [2.91, 1.43, 31.33], [2.91, 6.03, 31.35], [0.97, 3.1, 32.41], [0.97, 7.7, 32.42], [2.91, 4.55, 33.4], [2.91, 0.16, 33.63], [0.97, 1.61, 34.47], [0.99, 5.53, 35.43], [2.91, 7.94, 35.91], [0.97, 8.77, 37.34], [2.91, 3.85, 36.91], [0.96, 2.42, 37.52], [0.96, 6.88, 39.11], [2.9, 5.21, 39.98], [0.95, 3.5, 39.85], [0.94, 2.03, 60.28], [2.88, 3.58, 59.83], [2.88, 8.15, 60.47], [0.94, 5.36, 59.79], [2.88, 3.78, 57.34], [0.94, 5.55, 57.13], [0.94, 0.89, 57.17], [2.89, 7.25, 56.9], [0.95, 5.62, 54.46], [2.89, 7.36, 54.17], [2.89, 2.79, 54.17], [0.95, 9.09, 53.87], [2.89, 7.43, 51.48], [0.95, 0.04, 51.18], [0.95, 4.6, 51.18], [2.89, 1.77, 50.88], [0.95, 0.11, 48.49], [2.89, 1.85, 48.19], [2.89, 6.41, 48.2], [0.95, 3.58, 47.89], [2.89, 1.94, 45.49], [0.95, 3.72, 45.25], [0.95, 8.25, 45.21], [2.89, 5.44, 44.94], [0.95, 3.76, 42.61], [2.9, 5.6, 42.25], [2.89, 1.01, 42.15], [0.95, 7.35, 41.94]], "largest_force_eV_per_A": 0.026}, "notes_on_the_results": {"warnings": ["In₆S₇'s bare levels, and so the dipole, are those of its partly filled plane, and may be far from a real surface's. So may the line-up, where the crystals hardly bond."]}, "run_times": ["structure search with the learned potential PET-MAD and D3 (80 atoms): 165 s on 16 vCPUs (AMD EPYC).", "r²SCAN+rVV10 potentials and edges of a bulk crystal in our DFT code, 2 runs (4 to 26 atoms): 5 to 20 s each on 16 vCPUs (AMD EPYC).", "HSE06 band edges of a bulk crystal in our DFT code (26 atoms): 10 s on 60 vCPUs (AMD EPYC).", "HSE06 band edges of a bulk crystal in our DFT code (4 atoms): 7 s on 16 vCPUs (AMD EPYC).", "r²SCAN+rVV10 relaxation of a slab in our DFT code, 3 runs (28 to 80 atoms): 34 to 249 s each on 16 vCPUs (AMD EPYC, Intel Xeon).", "r²SCAN+rVV10 single point of a slab in our DFT code, 3 runs (28 to 80 atoms): 20 to 153 s each on 16 vCPUs (Intel Xeon)."]}